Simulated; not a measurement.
{"material": "I4/mmm Ca₄As₂O(001) on P4/nmm Bi₂OS₂(001)", "family": "junctions of semiconductors and insulators", "design": {"substrate": "Bi2OS2", "film": "Ca4As2O", "fit": 1}, "method": "One abrupt interface between two stoichiometric slabs in vacuum, at 0 K, with the film strained to the substrate. Indices are on the axes of each space group's standard setting. Each crystal was relaxed beforehand in r²SCAN+rVV10 in VASP. The learned potential PET-MAD ranked its faces and endings, and with D3 chose the arrangement, and but for magnetic metals and some other magnets set the film's thinning and inner displacements and each slab's far face, which DFT holds as they are. r²SCAN+rVV10 in our DFT code (PAW, 480 eV, dipole correction) relaxed up to 6 Å on each side of the interface, and the same atoms of each slab alone, for up to three pairs of endings. The values are those of the pair with the highest work of separation less the cost of its two cuts, which is the potential's less what the bare slabs gain in DFT. Band edges are those of the unstrained bulk crystals in HSE06, plus any spin–orbit shift, lined up by the atoms' potentials in each slab's middle, and followed to the interface along any field there. The spin–orbit shifts of Bi₂OS₂ are HSE06's own, on that build. They're how far the whole zone's edges move, against the mean potential, when the coupling is turned on. The spin–orbit shifts of Ca₄As₂O are from r²SCAN in VASP.", "check_against_measurements": {"summary": "The valence offsets were compared with published measurements on 103 pairs, whatever face was measured, and the conduction offsets on 40, many of them derived from measured gaps. They were 0.91 and 0.93 eV off (root mean square). Half of the valence offsets were within 0.38 eV, but 19 missed by over 1 eV, and the worst by 3.9 eV. Sorted afterwards, those with a face that is said to be made neutral by a partly filled plane, or with a warning of a field, did no better than predicting no change, and those with a gap of over 6 eV were about 1.2 eV off. The work and the dipole are unchecked. About a fifth of the library was added after this comparison: most of its magnets, ordered alloys and semimetals, every crystal of over 24 atoms, and those with Pr, Nd or a noble gas.", "properties": {"valence offset": {"bar": "missed, with a mean error in a change of 0.92 eV, against a bar of 0.35 and 1.76 for predicting no change", "least_change_taken_as_resolved": "0.95 eV"}, "conduction offset": {"bar": "missed, with a mean error in a change of 0.70 eV, against a bar of 0.35 and 1.42 for predicting no change", "least_change_taken_as_resolved": "0.95 eV"}}}, "known_limit": "Our DFT code often warns that a k-mesh, which is shifted off Γ, lacks the crystal's symmetry. For 107 bulk crystals with that warning, the HSE06 gaps were within 0.1 eV of VASP's. Its effect on the slabs is untested.", "warnings": ["Nothing tests how far the two crystals would react in time, or whether this interface could be grown. Other faces, endings or oxygen contents can give very different values."], "caution": "Some of these results are doubtful; see the notes after them.", "substrate": {"formula": "Bi2OS2", "space_group": "P4/nmm", "lattice_lengths_A": [3.951, 3.951, 13.92], "face": "(001)", "cells_in_the_ending": 1, "outer_planes_before_relaxing": "S, Bi at 0.4 Å, S at 2.9 Å", "on_the_relaxed_bare_face": "each element's outermost atom lies at a depth of 0.0 Å for S, 0.3 Å for Bi and 5.4 Å for O", "hse06_gap_eV": 0.66, "r2scan_rvv10_gap_without_spin_orbit_coupling_eV": 1.16, "spin_orbit_coupling_included": true, "bare_ionisation_energy_eV": 5.43, "bare_electron_affinity_eV": 4.77}, "film": {"formula": "Ca4As2O", "space_group": "I4/mmm", "lattice_lengths_A": [4.53, 4.53, 15.358], "face": "(001)", "cells_in_the_ending": 1, "outer_planes_before_relaxing": "Ca, As at 0.5 Å, Ca₂O at 2.6 Å", "on_the_relaxed_bare_face": "each element's outermost atom lies at a depth of 0.0 Å for Ca, 0.4 Å for As and 2.5 Å for O", "note": "The lattice lengths are the unstrained crystal's, and the bare levels the strained film's.", "hse06_gap_eV": 1.86, "r2scan_rvv10_gap_without_spin_orbit_coupling_eV": 1.55, "spin_orbit_coupling_included": true, "bare_ionisation_energy_eV": 3.68, "bare_electron_affinity_eV": 1.82}, "fit": "4 cells of Ca₄As₂O(001) on 5 of Bi₂OS₂(001), with [100] along [120], in 78.0 Å² and 184 atoms; the film is strained by −2.5% and −2.5% in the plane and +1.3% along its normal", "values": {"valence_offset_eV": null, "conduction_offset_eV": null, "work_of_separation_J_per_m2": 0.53, "shortest_distance_across_A": 3.0, "interface_dipole_eV": null, "alignment": null}, "standard_errors": {"valence_offset_eV": null, "conduction_offset_eV": null, "interface_dipole_eV": null}, "definitions": {"valence_offset_eV": "The film's valence edge less the substrate's.", "conduction_offset_eV": "The film's conduction edge less the substrate's.", "work_of_separation_J_per_m2": "The energy to part the interface into two relaxed slabs, with the film still strained.", "shortest_distance_across_A": "The shortest distance between an atom of the substrate and one of the film.", "interface_dipole_eV": "How far joining raises the film's levels against the substrate's, from where a common vacuum level puts them.", "standard_errors": "Rough allowances for tied endings, a field in a slab, charge in r²SCAN's bands or a semimetal's gap on the k-mesh. They aren't statistical, and leave out the method's own error."}, "search": ["the learned potential PET-MAD, with D3's dispersion, relaxed 32 placings, and has a work of separation of 0.60 J/m² for this one", "Bi₂OS₂ ends, before relaxing and in one cell of its face, in S, Bi at 0.4 Å, S at 2.9 Å", "Ca₄As₂O ends, before relaxing and in one cell of its face, in Ca, As at 0.5 Å, Ca₂O at 2.6 Å"], "other_endings": [], "bonding": "shortest distance across 3.00 Å (Ca–S, the film's atom first); contacts within 1.17 times their covalent radii and 0.7 Å of both atoms' shortest: Ca–S 5.1 per nm² at 3.00–3.04 Å, Ca–Bi 5.1 per nm² at 3.55–3.61 Å", "structure": {"cell_A": [[3.951, 7.902, 0.0], [-7.902, 3.951, 0.0], [0.0, 0.0, 61.44]], "symbols": "S Bi S Bi O O Bi S Bi S S Bi S Bi O O Bi S Bi S S Bi S Bi O O Bi S Bi S S Bi S Bi O O Bi S Bi S S Bi S Bi O O Bi S Bi S S Bi S Bi O O Bi S Bi S S Bi S Bi O O Bi S Bi S S Bi S Bi O O Bi S Bi S S Bi S Bi O O Bi S Bi S S Bi S Bi O O Bi S Bi S Ca As Ca Ca O As Ca Ca As Ca Ca O As Ca Ca As Ca Ca O As Ca Ca As Ca Ca O As Ca Ca As Ca Ca O As Ca Ca As Ca Ca O As Ca Ca As Ca Ca O As Ca Ca As Ca Ca O As Ca Ca As Ca Ca O As Ca Ca As Ca Ca O As Ca Ca As Ca Ca O As Ca Ca As Ca Ca O As Ca", "substrate_atoms": 100, "positions_from_the_learned_potential_A": [[-3.95, 5.93, 6.54], [-1.98, 3.95, 6.89], [-1.97, 3.95, 9.37], [-3.95, 5.93, 10.71], [-3.95, 3.95, 11.96], [-1.98, 5.93, 11.96], [-1.98, 3.95, 13.22], [-3.95, 5.93, 14.57], [-3.95, 5.93, 17.07], [-1.98, 3.95, 17.43], [-3.95, 5.93, 20.41], [-1.98, 3.95, 20.77], [-1.98, 3.95, 23.28], [-3.95, 5.93, 24.63], [-3.95, 3.95, 25.88], [-1.98, 5.93, 25.88], [-1.98, 3.95, 27.14], [-4.01, 5.95, 28.49], [-4.02, 5.86, 30.97], [-1.97, 3.95, 30.62], [-3.95, 9.88, 6.54], [-1.98, 7.9, 6.89], [-1.97, 7.9, 9.37], [-3.95, 9.88, 10.71], [-3.95, 7.9, 11.96], [-1.98, 9.88, 11.96], [-1.98, 7.9, 13.22], [-3.95, 9.88, 14.57], [-3.95, 9.88, 17.07], [-1.98, 7.9, 17.43], [-3.95, 9.88, 20.41], [-1.98, 7.9, 20.77], [-1.98, 7.9, 23.28], [-3.95, 9.88, 24.63], [-3.95, 7.9, 25.88], [-1.98, 9.88, 25.88], [-1.98, 7.9, 27.14], [-3.94, 9.87, 28.51], [-3.93, 9.87, 31.04], [-2.04, 7.83, 31.39], [0.0, 1.98, 6.54], [-5.93, 3.95, 6.89], [-5.93, 3.95, 9.37], [0.0, 1.98, 10.71], [0.0, 0.0, 11.96], [-5.93, 5.93, 11.96], [-5.93, 3.95, 13.22], [0.0, 1.98, 14.57], [0.0, 1.98, 17.07], [-5.93, 3.95, 17.43], [0.0, 1.98, 20.41], [-5.93, 3.95, 20.77], [-5.93, 3.95, 23.28], [0.0, 1.98, 24.63], [0.0, 0.0, 25.88], [-5.93, 5.93, 25.88], [-5.93, 3.95, 27.14], [0.07, 1.94, 28.49], [0.02, 2.09, 30.96], [-5.87, 3.83, 31.39], [0.0, 5.93, 6.54], [1.97, 3.95, 6.89], [1.98, 3.95, 9.37], [-0.0, 5.93, 10.71], [0.0, 3.95, 11.96], [1.98, 5.93, 11.96], [1.98, 3.95, 13.22], [-0.0, 5.93, 14.57], [-0.0, 5.93, 17.07], [1.98, 3.95, 17.43], [-0.0, 5.93, 20.41], [1.98, 3.95, 20.77], [1.98, 3.95, 23.28], [-0.0, 5.93, 24.63], [0.0, 3.95, 25.88], [1.98, 5.93, 25.88], [1.98, 3.95, 27.14], [0.03, 5.98, 28.49], [-0.07, 6.0, 30.97], [1.94, 4.0, 31.35], [-3.95, 1.98, 6.54], [1.97, 7.9, 6.89], [1.98, 7.9, 9.37], [-3.95, 1.98, 10.71], [0.0, 7.9, 11.96], [-1.98, 1.98, 11.96], [1.98, 7.9, 13.22], [-3.95, 1.98, 14.57], [-3.95, 1.98, 17.07], [1.98, 7.9, 17.43], [-3.95, 1.98, 20.41], [1.98, 7.9, 20.77], [1.98, 7.9, 23.28], [-3.95, 1.98, 24.63], [0.0, 7.9, 25.88], [-1.98, 1.98, 25.88], [1.98, 7.9, 27.14], [-0.04, 9.82, 28.48], [-3.85, 1.95, 30.94], [2.07, 7.92, 31.35], [-4.88, 2.84, 54.9], [-1.92, 3.82, 54.47], [-2.91, 1.85, 52.33], [-3.89, 4.81, 52.33], [-4.88, 2.84, 52.38], [-1.92, 3.83, 50.19], [-4.88, 2.84, 49.65], [-1.92, 3.83, 47.22], [-4.88, 2.84, 46.69], [-3.89, 4.81, 44.55], [-2.9, 1.85, 44.55], [-1.92, 3.83, 44.55], [1.05, 4.81, 42.41], [-1.92, 3.83, 41.87], [-4.88, 2.84, 39.44], [-1.91, 3.83, 38.91], [-2.91, 1.87, 36.74], [-3.88, 4.82, 36.74], [-4.89, 2.86, 36.72], [-1.9, 3.8, 34.58], [1.14, 4.7, 34.09], [-2.91, 6.79, 54.9], [0.06, 7.78, 54.47], [-0.93, 5.8, 52.33], [-1.92, 8.76, 52.33], [-2.9, 6.79, 52.38], [0.06, 7.78, 50.19], [-2.9, 6.79, 49.65], [0.06, 7.78, 47.22], [-2.9, 6.79, 46.69], [-1.92, 8.76, 44.55], [-0.93, 5.8, 44.55], [0.06, 7.78, 44.55], [-0.93, 0.86, 42.41], [0.06, 7.78, 41.87], [-2.9, 6.79, 39.44], [0.06, 7.78, 38.91], [-0.92, 5.78, 36.75], [-1.9, 8.77, 36.78], [-2.89, 6.8, 36.71], [0.07, 7.77, 34.66], [-1.06, 0.77, 34.08], [-0.93, 0.87, 54.9], [-5.87, 5.8, 54.47], [-6.86, 3.83, 52.33], [0.06, 2.84, 52.33], [-0.93, 0.86, 52.38], [-5.87, 5.8, 50.19], [-0.93, 0.86, 49.65], [-5.87, 5.8, 47.22], [-0.93, 0.86, 46.69], [0.06, 2.84, 44.55], [-6.85, 3.83, 44.55], [-5.87, 5.8, 44.55], [-2.9, 6.79, 42.41], [-5.87, 5.8, 41.87], [-0.93, 0.86, 39.44], [-5.87, 5.8, 38.91], [-6.87, 3.84, 36.79], [0.05, 2.83, 36.75], [-0.95, 0.85, 36.86], [-5.87, 5.82, 34.66], [-2.79, 6.89, 34.14], [1.04, 4.82, 54.9], [-3.89, 9.75, 54.47], [-4.88, 7.78, 52.33], [2.03, 6.79, 52.33], [1.05, 4.81, 52.38], [-3.89, 9.75, 50.19], [1.05, 4.81, 49.65], [-3.89, 9.75, 47.22], [1.05, 4.81, 46.69], [2.03, 6.79, 44.55], [-4.88, 7.78, 44.55], [-3.89, 9.75, 44.55], [-4.88, 2.84, 42.41], [-3.89, 9.75, 41.87], [1.05, 4.81, 39.44], [-3.89, 9.75, 38.91], [-4.87, 7.77, 36.79], [2.02, 6.78, 36.79], [1.06, 4.8, 36.85], [-3.91, 9.77, 34.61], [-4.99, 2.96, 34.14]], "relaxed_positions_A": [[-3.95, 5.93, 6.54], [-1.98, 3.95, 6.89], [-1.97, 3.95, 9.37], [-3.95, 5.93, 10.71], [-3.95, 3.95, 11.96], [-1.98, 5.93, 11.96], [-1.98, 3.95, 13.22], [-3.95, 5.93, 14.57], [-3.95, 5.93, 17.07], [-1.98, 3.95, 17.43], [-3.95, 5.93, 20.41], [-1.98, 3.95, 20.77], [-1.98, 3.95, 23.28], [-3.95, 5.93, 24.63], [-3.95, 3.95, 25.88], [-1.98, 5.93, 25.88], [-1.98, 3.95, 27.14], [-4.02, 5.95, 28.48], [-4.01, 5.88, 30.96], [-1.97, 3.94, 30.61], [-3.95, 9.88, 6.54], [-1.98, 7.9, 6.89], [-1.97, 7.9, 9.37], [-3.95, 9.88, 10.71], [-3.95, 7.9, 11.96], [-1.98, 9.88, 11.96], [-1.98, 7.9, 13.22], [-3.95, 9.88, 14.57], [-3.95, 9.88, 17.07], [-1.98, 7.9, 17.43], [-3.95, 9.88, 20.41], [-1.98, 7.9, 20.77], [-1.98, 7.9, 23.28], [-3.95, 9.88, 24.63], [-3.95, 7.9, 25.88], [-1.98, 9.88, 25.88], [-1.98, 7.9, 27.14], [-3.94, 9.87, 28.53], [-3.93, 9.87, 31.1], [-2.06, 7.81, 31.37], [0.0, 1.98, 6.54], [-5.93, 3.95, 6.89], [-5.93, 3.95, 9.37], [0.0, 1.98, 10.71], [0.0, 0.0, 11.96], [-5.93, 5.93, 11.96], [-5.93, 3.95, 13.22], [0.0, 1.98, 14.57], [0.0, 1.98, 17.07], [-5.93, 3.95, 17.43], [0.0, 1.98, 20.41], [-5.93, 3.95, 20.77], [-5.93, 3.95, 23.28], [0.0, 1.98, 24.63], [0.0, 0.0, 25.88], [-5.93, 5.93, 25.88], [-5.93, 3.95, 27.14], [0.06, 1.95, 28.48], [0.02, 2.06, 30.95], [-5.85, 3.82, 31.37], [0.0, 5.93, 6.54], [1.97, 3.95, 6.89], [1.98, 3.95, 9.37], [0.0, 5.93, 10.71], [0.0, 3.95, 11.96], [1.98, 5.93, 11.96], [1.98, 3.95, 13.22], [0.0, 5.93, 14.57], [0.0, 5.93, 17.07], [1.98, 3.95, 17.43], [0.0, 5.93, 20.41], [1.98, 3.95, 20.77], [1.98, 3.95, 23.28], [0.0, 5.93, 24.63], [0.0, 3.95, 25.88], [1.98, 5.93, 25.88], [1.98, 3.95, 27.14], [0.03, 5.99, 28.49], [-0.05, 5.99, 30.98], [1.93, 4.01, 31.34], [-3.95, 1.98, 6.54], [1.97, 7.9, 6.89], [1.98, 7.9, 9.37], [-3.95, 1.98, 10.71], [0.0, 7.9, 11.96], [-1.98, 1.98, 11.96], [1.98, 7.9, 13.22], [-3.95, 1.98, 14.57], [-3.95, 1.98, 17.07], [1.98, 7.9, 17.43], [-3.95, 1.98, 20.41], [1.98, 7.9, 20.77], [1.98, 7.9, 23.28], [-3.95, 1.98, 24.63], [0.0, 7.9, 25.88], [-1.98, 1.98, 25.88], [1.98, 7.9, 27.14], [-0.02, 9.81, 28.46], [-3.87, 1.96, 30.93], [2.08, 7.93, 31.34], [-4.89, 2.85, 54.89], [-1.92, 3.83, 54.47], [-2.91, 1.86, 52.32], [-3.9, 4.82, 52.32], [-4.89, 2.85, 52.38], [-1.92, 3.84, 50.18], [-4.89, 2.85, 49.65], [-1.92, 3.84, 47.22], [-4.88, 2.85, 46.68], [-3.9, 4.82, 44.54], [-2.91, 1.86, 44.54], [-1.92, 3.84, 44.54], [1.04, 4.82, 42.4], [-1.92, 3.84, 41.86], [-4.89, 2.85, 39.43], [-1.92, 3.84, 38.9], [-2.92, 1.87, 36.73], [-3.89, 4.83, 36.73], [-4.89, 2.86, 36.68], [-1.92, 3.83, 34.55], [1.12, 4.71, 34.14], [-2.91, 6.8, 54.89], [0.05, 7.79, 54.47], [-0.94, 5.81, 52.32], [-1.92, 8.78, 52.32], [-2.91, 6.8, 52.38], [0.05, 7.79, 50.18], [-2.91, 6.8, 49.65], [0.05, 7.79, 47.22], [-2.91, 6.8, 46.68], [-1.92, 8.78, 44.54], [-0.94, 5.81, 44.54], [0.05, 7.79, 44.54], [-0.94, 0.87, 42.4], [0.05, 7.79, 41.86], [-2.91, 6.8, 39.43], [0.05, 7.79, 38.9], [-0.93, 5.8, 36.73], [-1.91, 8.78, 36.76], [-2.89, 6.81, 36.69], [0.05, 7.78, 34.64], [-1.05, 0.79, 34.14], [-0.94, 0.88, 54.89], [-5.87, 5.81, 54.47], [-6.86, 3.84, 52.32], [0.05, 2.85, 52.32], [-0.94, 0.87, 52.38], [-5.87, 5.81, 50.18], [-0.94, 0.87, 49.65], [-5.87, 5.81, 47.22], [-0.93, 0.87, 46.68], [0.05, 2.85, 44.54], [-6.86, 3.84, 44.54], [-5.87, 5.81, 44.54], [-2.91, 6.8, 42.4], [-5.87, 5.81, 41.86], [-0.94, 0.87, 39.43], [-5.87, 5.81, 38.9], [-6.87, 3.85, 36.76], [0.04, 2.84, 36.73], [-0.95, 0.87, 36.72], [-5.87, 5.82, 34.64], [-2.8, 6.89, 34.16], [1.04, 4.83, 54.89], [-3.9, 9.76, 54.47], [-4.89, 7.79, 52.32], [2.03, 6.8, 52.32], [1.04, 4.82, 52.38], [-3.9, 9.76, 50.18], [1.04, 4.82, 49.65], [-3.9, 9.76, 47.22], [1.04, 4.82, 46.68], [2.03, 6.8, 44.54], [-4.89, 7.79, 44.54], [-3.9, 9.76, 44.54], [-4.89, 2.85, 42.4], [-3.9, 9.76, 41.86], [1.04, 4.82, 39.43], [-3.9, 9.76, 38.9], [-4.88, 7.77, 36.77], [2.01, 6.79, 36.77], [1.05, 4.81, 36.72], [-3.9, 9.77, 34.58], [-4.98, 2.97, 34.15]], "largest_force_eV_per_A": 0.025}, "notes_on_the_results": {"warnings": ["The comparison with measurements had no search of the whole zone, and took every spin–orbit shift from r²SCAN, so it doesn't test how the edges of Bi₂OS₂ are found here."], "why_null": "Values of valence_offset_eV, conduction_offset_eV, interface_dipole_eV and alignment that aren't known to be sound are left out."}, "run_times": ["structure search with the learned potential PET-MAD and D3 (184 atoms): 276 s on 16 vCPUs (AMD EPYC).", "r²SCAN+rVV10 potentials and edges of a bulk crystal in our DFT code, 2 runs (7 to 10 atoms): 5 s each on 16 vCPUs (AMD EPYC).", "HSE06 band edges of a bulk crystal in our DFT code, 2 runs (7 to 10 atoms): 9 s each on 16 vCPUs (AMD EPYC).", "r²SCAN+rVV10 relaxation of a slab in our DFT code, 3 runs (84 to 184 atoms): 36 to 524 s each on 16 vCPUs (AMD EPYC).", "r²SCAN+rVV10 single point of a slab in our DFT code (184 atoms): 628 s on 60 vCPUs (Intel Xeon).", "r²SCAN+rVV10 single point of a slab in our DFT code, 2 runs (84 to 100 atoms): 109 to 137 s each on 16 vCPUs (AMD EPYC).", "HSE06 band edges of Bi₂OS₂, at listed points and over the zone, in our DFT code (10 atoms): 23 s on 16 vCPUs (Intel Xeon).", "HSE06 band edges of Bi₂OS₂ over the zone, without and with spin–orbit coupling, each started from r²SCAN, in our DFT code (10 atoms): 63 s on 16 vCPUs (Intel Xeon).", "HSE06 band edges of Ca₄As₂O, at listed points and over the zone, in our DFT code (7 atoms): 11 s on 16 vCPUs (AMD EPYC)."]}